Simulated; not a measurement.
{"film": "amorphous In–Ga oxide (In:Ga = 1:2)", "defect": "one added O", "method": "Plane-wave PAW DFT in our DFT code, at the one k-point (¼, ¼, ¼) and at the film's own fixed lattice. r²SCAN found the structures, with the middle of a smooth cutoff at 330 eV in the searches and then at 540 eV. HSE06, DD-PBE0 and HISS are single points at those structures, at 510 eV. DD-PBE0 has 1/ε∞ = 0.284 of exact exchange, by the film's calculated ε∞, and HISS is a double range-separated hybrid. An even number of electrons was relaxed without spin, and then tested for a lower magnetic state in r²SCAN, but in the hybrids only at a peroxide's saddles with a narrow gap. \"HSE06, relaxed\" is no single point, but has each structure converged again in HSE06. At each charge DFT relaxed starting structures about the site. Where a first round of those gave a form of the wanted sort, with an even number of electrons, a learned potential proposed more. The lowest form of that sort was taken, which needn't be the lowest in the cell. Where hops were searched, it then settled, step by step, into any lower minimum that it reaches with its charge kept, either over less than 0.2 eV or, if that minimum is no hop away, by a way no higher than its lowest hop. The film wasn't annealed about it. At −2 the added O is an oxide ion like the rest, and is taken to be the one that is left over when all O are matched to the perfect film's sites by the least movement. At 0 two O are bonded, as a peroxide. The first starts lay within about 3.5 Å of the chosen O, and were followed wherever they relaxed to. The charge −1, which has one hole within 4.2 Å of the added O, was searched from their forms. A single hole counts as trapped if two atoms have at least 0.45 of its spin in r²SCAN, by Hirshfeld's moments. r²SCAN tends to spread a hole, and to distort the film too little about it. It may find none where a hybrid would, and the hybrids' single points may bind one too weakly. That, or a missed form, would make the correlation energy U too low. So a hole was also relaxed in HSE06 directly, with the metals pushed back from one O near the defect, and the spin set there. It began from r²SCAN's lowest minimum, or from the form with no hole, and r²SCAN's starts may include its result. In \"HSE06, relaxed\", levels and comparisons between sites take the lower of the two forms, unless that hole went over 4.2 Å away. Where it's over 0.1 eV the lower, those comparisons leave out the other methods' values that involve this charge, as a film's means always do. They leave out those values in every method where HSE06's hole didn't stay at the defect, and r²SCAN's lies over 0.2 eV above one that spread or went elsewhere. A hop moves the defect by over 1.5 Å, or changes which anions are bonded to each other. It keeps its charge all the way, and in r²SCAN has a barrier back of at least 0.15 eV. Ways on which the charge leaves for a band weren't aimed at, and don't count. An oxide ion often moves by pushing on the next, so any O within 3 Å of it may make that move. But where the spare's own place moves no more than 1.5 Å, it's called a rearrangement, and isn't ranked among the ion's hops. A peroxide's paths were searched without spin, so a lower one on which its two holes part would be missed. A hop's barrier is r²SCAN's highest saddle over the start, with no zero-point energy or correction for images. Where it has several, those within 0.1 eV of that one were tested too, and some lower ones, as where its prefactor is large. So was every saddle at which a peroxide's bond is over 1.6 Å long, or shared with a third O, as the hybrids raise those. Its rate adds the waiting time over any of them that lengthens the wait by a quarter or more in some method. An untested one may still be the slowest. A rate is along that one way, and counts no time in any minimum but the start. A hop's end may fall further. A single hop may be undone, so these aren't the activation energies of diffusion. Rates are from harmonic transition-state theory with quantum modes and no thermal expansion, times Skodje and Truhlar's tunnelling factor for a parabolic barrier. A prefactor is one saddle's rate divided by exp(−barrier/kT), so it includes the zero-point energy, which the barrier leaves out. Every method's rate has r²SCAN's prefactor, in which any other mode within 15 cm⁻¹ of zero counts as 15. A hop is a site's lowest of its sort in r²SCAN, even where the defect would sooner ionise. A site has no value where none of that sort was converged, and may have none where its search suggests a lower one, so those that have one needn't be typical. Nor has it one in a method in which the hop is shallow, with a filled level at its start or a counted saddle over the conduction edge or within 0.3 eV of it. Of a site's hops that end with the same sort of bonds among anions, only the lowest counts, and none does where a lower way was left unjoined. Two sites that lead to one form and hop count once. Each quantity is over the sites that have it in all the methods shown, if there are at least four, and a method that lacks over a fifth of its sites isn't shown. Any groups are by the metals about the defect's anion at the start.", "film's_making": "The film is modelled by 8 cubic, periodic and stoichiometric cells of 180 atoms, with no surface and no hydrogen of their own. A learned potential cooled each from a melt, at 10 K/ps from 1,900 to 700 K, at no pressure. r²SCAN relaxed the cells to zero pressure, though a cube keeps a shear stress of about 1 GPa, and aged them: it put a vacancy (neutral, and +2) or a proton at each O, or a hydride beside each metal atom, relaxed, undid that and relaxed again, and kept any form that was over 0.04 eV lower with no O–O or metal–metal bond. A wider search can still find lower ones. A sputtered or ALD film isn't made so, and its structure may differ.", "known_errors": {"hops": "At 14 sites of seven such defects in two compositions, r²SCAN's search was repeated with about twice the starts and paths. Two, of F and Cl in an O's place, found lower starts and hadn't ended. Of the others' 14 lowest barriers, eight stayed within 0.05 eV, and six fell, by 3 to 23%, so a lower hop is often missed. Converged again in cells four times as large, in r²SCAN at the lower cutoff, 13 barriers moved by 0.06 eV (root mean square; 4% of their mean), and one of them by about 20%. Another, which moves 26 atoms, didn't converge there. At the same structures, 94 r²SCAN barriers, none of them O₂'s, differed in VASP by 0.05 eV (root mean square; 4% of their mean), and the oxide ion's by 9%. Against the RPA at the same structures, 131 barriers of F, Cl, N₂ and the oxide ion differed by 8% in r²SCAN, 4% in HSE06, 5% in DD-PBE0 and 14% in HISS (root mean squares, over their mean of 1.3 eV). But 31 of a peroxide were on average 5% under the RPA's in r²SCAN, and 28% over it in HSE06, 33% in DD-PBE0 and 55% in HISS. These defects' prefactors weren't tested, and nor was the harmonic approximation."}, "lab_check": {"hops": "We know of no measured barrier or rate that is surely this defect's, so these values are unchecked."}, "density_g/cm³": 5.82, "sites": "16 in 8 cells, each an O that was chosen at random, apart from its cell's others", "sites_at_which_a_hop_was_found,_by_charge": {"−2": 16, "0": 16}, "the barrier of the lowest hop found at charge −2 (the spare oxide ion moves on), in eV": {"sites": 14, "mean": {"r²SCAN": 0.95, "HSE06": 0.98, "DD-PBE0": 1.0, "HISS": 1.06, "HSE06, relaxed": 0.98}, "standard_deviation": {"r²SCAN": 0.35, "HSE06": 0.38, "DD-PBE0": 0.4, "HISS": 0.45, "HSE06, relaxed": 0.38}, "least": {"r²SCAN": 0.38, "HSE06": 0.36, "DD-PBE0": 0.35, "HISS": 0.35, "HSE06, relaxed": 0.36}, "most": {"r²SCAN": 1.8, "HSE06": 1.9, "DD-PBE0": 1.93, "HISS": 2.03, "HSE06, relaxed": 1.91}, "HSE06's_mean_by_the_metals": {"In2Ga": "1.00 at 3 sites", "In2Ga2": "0.77 at 3 sites", "InGa2": "1.28 at 5 sites"}, "note": "At 2 of them, in some method and with electrons at the conduction edge, the defect may sooner change its charge."}, "log10 of the rate per second of the lowest hop found at charge −2 (the spare oxide ion moves on), at 100 °C": {"sites": 14, "mean": {"r²SCAN": 0.6, "HSE06": 0.1, "DD-PBE0": -0.1, "HISS": -1.0, "HSE06, relaxed": 0.2}, "standard_deviation": {"r²SCAN": 4.8, "HSE06": 5.1, "DD-PBE0": 5.2, "HISS": 5.8, "HSE06, relaxed": 5.1}}, "log10 of the rate per second of the lowest hop found at charge −2 (the spare oxide ion moves on), at 250 °C": {"sites": 14, "mean": {"r²SCAN": 4.2, "HSE06": 3.9, "DD-PBE0": 3.7, "HISS": 3.1, "HSE06, relaxed": 3.9}, "standard_deviation": {"r²SCAN": 3.5, "HSE06": 3.7, "DD-PBE0": 3.8, "HISS": 4.2, "HSE06, relaxed": 3.7}}, "log10 of the rate per second of the lowest hop found at charge −2 (the spare oxide ion moves on), at 400 °C": {"sites": 14, "mean": {"r²SCAN": 6.2, "HSE06": 6.0, "DD-PBE0": 5.8, "HISS": 5.4, "HSE06, relaxed": 6.0}, "standard_deviation": {"r²SCAN": 2.7, "HSE06": 2.9, "DD-PBE0": 3.0, "HISS": 3.2, "HSE06, relaxed": 2.9}}, "the barrier of the lowest hop found at charge 0 (the O–O bond passes to another pair of O), in eV": {"sites": 16, "mean": {"r²SCAN": 1.1, "HSE06": 1.49, "DD-PBE0": 1.57, "HISS": 1.84, "HSE06, relaxed": 1.49}, "standard_deviation": {"r²SCAN": 0.19, "HSE06": 0.18, "DD-PBE0": 0.19, "HISS": 0.2, "HSE06, relaxed": 0.19}, "least": {"r²SCAN": 0.76, "HSE06": 1.19, "DD-PBE0": 1.29, "HISS": 1.63, "HSE06, relaxed": 1.18}, "most": {"r²SCAN": 1.46, "HSE06": 1.84, "DD-PBE0": 1.93, "HISS": 2.21, "HSE06, relaxed": 1.84}, "note": "At 16 of them, in some method and with electrons at the conduction edge, the defect may sooner change its charge."}, "log10 of the rate per second of the lowest hop found at charge 0 (the O–O bond passes to another pair of O), at 100 °C": {"sites": 16, "mean": {"r²SCAN": -1.4, "HSE06": -6.6, "DD-PBE0": -7.7, "HISS": -11.3, "HSE06, relaxed": -6.5}, "standard_deviation": {"r²SCAN": 2.4, "HSE06": 2.4, "DD-PBE0": 2.4, "HISS": 2.5, "HSE06, relaxed": 2.4}}, "log10 of the rate per second of the lowest hop found at charge 0 (the O–O bond passes to another pair of O), at 250 °C": {"sites": 16, "mean": {"r²SCAN": 2.8, "HSE06": -0.9, "DD-PBE0": -1.7, "HISS": -4.3, "HSE06, relaxed": -0.9}, "standard_deviation": {"r²SCAN": 1.7, "HSE06": 1.7, "DD-PBE0": 1.7, "HISS": 1.7, "HSE06, relaxed": 1.7}}, "log10 of the rate per second of the lowest hop found at charge 0 (the O–O bond passes to another pair of O), at 400 °C": {"sites": 16, "mean": {"r²SCAN": 5.1, "HSE06": 2.3, "DD-PBE0": 1.6, "HISS": -0.4, "HSE06, relaxed": 2.3}, "standard_deviation": {"r²SCAN": 1.3, "HSE06": 1.3, "DD-PBE0": 1.3, "HISS": 1.3, "HSE06, relaxed": 1.3}}}